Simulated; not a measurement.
{"property": "segregation of a dopant, solute or vacancy to a planar fault", "host": "Ti", "host_structure": "hcp", "fault": "top of the slip by 1/3[-1 2 -1 0] on (1 0 -1 0)", "guest": "Mn on a site of Ti", "series": ["Guests on sites of Ti at the top of the slip by 1/3[-1 2 -1 0] on (1 0 -1 0) in hcp Ti"], "definition": "A negative one means that the fault binds the guest. The crystal has slipped by 0.35 of the vector, where its energy is highest, so a negative one lowers the barrier to slip.", "method": "r²SCAN, with plane waves and PAW, in a fixed periodic cell of 144 sites, in which the faults lie 23 Å apart and the guest 11.0 Å from its images. The learned potential PET-MAD, which knows no charge, relaxed 15 starts, with the guest or its neighbours pushed off each site. r²SCAN relaxed every atom, from each ideal site and from a form off it, keeping each start's symmetry, with each atomic plane's centre held sideways. The plane waves faded out smoothly about a cutoff of 480 eV, with Gaussian smearing of 0.2 eV, and energies are taken to zero width. It was relaxed on 3×3×1 k-points, and its energy is on 6×6×2. The DFT code's search for lower electronic states ran on each final structure, on the coarser mesh, and included magnetic ones. PBEsol and RPBE repeated the main sites as single points on r²SCAN's structures, at 360 and 360 eV. The structures were scaled by 0.989 for PBEsol and 1.011 for RPBE, which brings the pure host to that functional's own volume. There is no spin–orbit coupling, and no vibration or temperature. Neighbours are listed out to 3.51 Å, or to 1.22 times the nearest one's distance if that is more.", "known_errors": "These segregation energies haven't been checked against measurements. Wider or longer cells, or denser k-meshes, moved the energies of ten substitutional solutes in nonmagnetic elemental metals by 0.005 eV (5%) on average, and at most by 0.02. Larger cells weren't tried in compounds. A search with three times the starts and no symmetry changed one of 13 cases drawn at random, none of them an interstitial, by over 0.01 eV. That was Ni in TiN, by 0.06, which can leave its site in several directions. A metal's expansion is an estimate, corrected by the finer mesh's stress and a guessed stiffness, and can differ by 0.05 Å from its relaxed structure's.", "doubts": ["Some of these results are doubtful; see the notes after them."], "segregation_energy_on_the_site_nearest_the_fault's_middle_eV": {"PBEsol": 0.083, "RPBE": 0.064}, "lowest_site_near_the_fault": {"height_ang": -1.85, "segregation_energy_eV": {"PBEsol": -0.116, "RPBE": -0.114}}, "clean_fault_r2SCAN": {"energy_mJ_per_m2": 294, "expansion_along_the_normal_ang": 0.18, "volume_for_each_site_ang3": 17.45}, "perfect_crystal_r2SCAN": {"space_group": "P6_3/mmc (194)", "unstrained_cell_to_which_the_indices_refer": {"a_ang": 2.936, "b_ang": 2.936, "c_ang": 4.639, "alpha": 90.0, "beta": 90.0, "gamma": 120.0}, "bulk_modulus_at_fixed_shape_and_sites_GPa": 117}, "structures_r2SCAN": {"about": "The atoms are those nearest the guest, in Å from it, with z along the fault's normal.", "cell_ang": [[5.872, -9.278, 0.0], [5.872, 9.278, 0.0], [0.44, 0.0, 23.067]], "at_a_height_of_-0.81_ang": ["Mn 0.000 0.000 0.000", "Ti 0.516 0.001 2.603", "Ti -1.387 -2.293 -1.061", "Ti -1.386 2.294 -1.061", "Ti -2.906 0.001 0.027", "Ti 1.494 -2.290 -0.986", "Ti 1.494 2.292 -0.989", "Ti -0.974 -2.307 1.594", "Ti -0.974 2.308 1.595", "Ti 1.498 0.000 -2.585", "Ti -1.395 0.001 -2.644", "Ti 3.038 0.000 0.132", "Ti 2.008 2.319 1.701", "Ti 2.010 -2.317 1.704", "Ti -2.454 0.000 2.674", "Ti 0.066 -2.330 -3.553", "Ti 0.066 2.331 -3.554", "Ti 3.466 0.002 2.742", "Ti 0.050 -4.639 -0.045", "Ti 0.054 4.641 -0.039", "Ti -3.909 2.316 1.634", "Ti -3.913 -2.314 1.629", "Ti 0.494 -2.313 4.222", "Ti 0.494 2.313 4.223", "Ti -4.317 -2.322 -1.035", "Ti -4.317 2.323 -1.032", "Ti -4.331 0.002 -2.597", "Ti -2.879 -2.319 -3.544", "Ti -2.879 2.321 -3.543", "Ti 4.445 0.001 -2.590"], "at_the_reference": ["Mn 0.000 0.000 0.000", "Ti 0.001 -2.296 -1.669", "Ti 0.001 2.296 -1.669", "Ti -1.452 -2.305 0.843", "Ti -1.452 2.305 0.843", "Ti 1.453 -2.305 0.843", "Ti 1.453 2.305 0.843", "Ti 1.435 0.000 2.537", "Ti -1.434 0.000 2.537", "Ti -2.921 0.000 -0.040", "Ti 2.923 0.000 -0.041", "Ti -1.490 0.000 -2.527", "Ti 1.492 0.000 -2.527", "Ti -2.954 -2.339 -1.701", "Ti -2.954 2.339 -1.701", "Ti 2.955 -2.340 -1.701", "Ti 2.955 2.340 -1.701", "Ti 0.001 -2.337 3.423", "Ti 0.001 2.337 3.423", "Ti 0.001 4.608 -0.013", "Ti 0.001 -4.608 -0.013", "Ti -1.466 -2.315 -4.225", "Ti -1.466 2.315 -4.225", "Ti 1.467 -2.316 -4.225", "Ti 1.467 2.316 -4.225", "Ti 4.403 -2.319 0.846", "Ti 4.403 2.319 0.846", "Ti -2.931 -2.318 3.395", "Ti -2.931 2.318 3.395", "Ti 2.933 -2.318 3.395"]}, "notes_on_the_results": {"doubts": ["In PBEsol the largest moments at the main sites are 2.84, 2.66 and 2.57 μB, unlike r²SCAN's, so its energies are of another magnetic state.", "r²SCAN magnetised the whole cell, though the host isn't a magnet."]}, "run_times": ["r²SCAN relaxation of the perfect crystal, in the DFT code (2 atoms): 17 s on 8 vCPUs (AMD EPYC).", "r²SCAN single points of the perfect crystal, in the DFT code (18 atoms): 259 s on 8 vCPUs (AMD EPYC).", "r²SCAN relaxations and single points along a slip, in the DFT code, 2 runs (18 atoms): 1,032 to 3,156 s each on 16 vCPUs (AMD EPYC).", "a search of a guest's sites and forms on the learned potential PET-MAD (144 atoms): 53 s on 16 vCPUs (AMD EPYC).", "r²SCAN runs of the wide cell without a guest, in the DFT code, 2 runs (144 atoms): 224 to 595 s each on 16 vCPUs (AMD EPYC, Intel Xeon).", "r²SCAN relaxation and single point of a guest at one site, in the DFT code, 9 runs (144 atoms): 3,534 to 9,244 s each on 32 vCPUs (AMD EPYC, AMD EPYC 9755, Intel Xeon).", "r²SCAN relaxation and single point of a guest at one site, in the DFT code (144 atoms): 275 s on one H100.", "PBEsol search for the perfect crystal's volume, in the DFT code (2 atoms): 5 s on 8 vCPUs (AMD EPYC).", "PBEsol single points on r²SCAN's structures, in the DFT code, 2 runs (144 atoms): 871 to 2,858 s each on 16 vCPUs (AMD EPYC, Intel Xeon).", "PBEsol single points on r²SCAN's structures, in the DFT code (144 atoms): 54 s on one H100.", "RPBE search for the perfect crystal's volume, in the DFT code (2 atoms): 7 s on 8 vCPUs (AMD EPYC).", "RPBE single points on r²SCAN's structures, in the DFT code, 2 runs (144 atoms): 1,841 to 1,873 s each on 16 vCPUs (AMD EPYC, Intel Xeon).", "RPBE single points on r²SCAN's structures, in the DFT code (144 atoms): 71 s on one H100."]}